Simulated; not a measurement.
{"series": "Selective deposition: each precursor on a layer of benzotriazole on amorphous Si₃N₄ with 4.3 NH₂ and 4.3 NH per nm²", "what_changes": "the precursor", "about": "These values are gathered from the members' own records, and the series may have further members that aren't given here. A pair of members is compared in the methods that have both. The methods disagree on it if two put it in opposite orders, each by more than any stated margin, and it's otherwise too close to tell if one is within that margin. Signs are counted likewise. A percentage is null where the mean size is within the margin. Agreement between methods doesn't show that they're right.", "quantities": [{"quantity": "the whole precursor's adsorption energy on the full layer, in eV", "methods_and_checks": ["Plane-wave PAW DFT on slabs in the DFT code. Learned potentials proposed the structures, r²SCAN+rVV10 converged them, and any other method is a single point on those. Energies have no zero-point terms. Each member has the fastest of its searched reactions, by transition-state theory at 250 °C and 10 Pa, so the sort can change along the series. A product can fall back until its by-product leaves, or until a further step uses it up, which is assumed to take a second. An H atom that splits off an arriving molecule on a metal is assumed not to return. The layer is one packing in a small periodic cell, on an ideal slab, and a missing molecule repeats in every cell. A real layer has a range of gaps, and boundaries and dirt, and can spread aside to make room. A co-reactant can also change it, as by hydrolysing a silane's remaining ligands. So these numbers don't say whether a real film grows. No barrier in a layer has been checked against a measurement. Forty cases on layers were searched again, from another seed and with twice the effort. In r²SCAN+rVV10, 76 bound states moved by 0.06 eV on average (5% of the binding), and three were lower by 0.2 to 0.9 eV. 126 reactions' tops moved by 0.15 eV (13% of their mean distance from the gas's level): 12 were lower by 0.2 to 1.3 eV, and 14 higher by 0.2 to 1.0. So the fastest rate at 250 °C moved over a hundredfold on 17 of 75 faces. Both searches share their potentials and their rules for sites, and can miss the same path. These are calculated steps on ideal slabs, and no forecast of whether or where a film grows, even where the methods agree. A rule that we built on such steps called 22 of 50 published cases of selective deposition rightly (44%), where always saying “no selectivity” gets 25."], "members": [{"member": "Hf(NMe₂)₄ [tetrakis(dimethylamido)hafnium]", "r²SCAN+rVV10": -0.73, "rev-vdW-DF2": -0.61, "optB88-vdW": -0.95, "HSE06-D3(BJ)": -0.75, "ωB97M-V": -0.85}, {"member": "HfCl₄ [hafnium tetrachloride]", "r²SCAN+rVV10": -0.66, "rev-vdW-DF2": -0.51, "optB88-vdW": -0.76, "HSE06-D3(BJ)": -0.77, "ωB97M-V": -0.77}, {"member": "HfCp(NMe₂)₃ [(cyclopentadienyl)tris(dimethylamido)hafnium]", "r²SCAN+rVV10": -0.75, "rev-vdW-DF2": -0.68, "optB88-vdW": -1.01, "HSE06-D3(BJ)": -0.82, "ωB97M-V": -0.86}, {"member": "Mo(CO)₆ [hexacarbonylmolybdenum]", "r²SCAN+rVV10": -0.64, "rev-vdW-DF2": -0.5, "optB88-vdW": -0.81, "HSE06-D3(BJ)": -0.7, "ωB97M-V": -0.7}, {"member": "Ru(tmm)(CO)₃ [tricarbonyl(trimethylenemethane)ruthenium]", "r²SCAN+rVV10": -0.61, "rev-vdW-DF2": -0.51, "optB88-vdW": -0.78, "HSE06-D3(BJ)": -0.63, "ωB97M-V": -0.68}, {"member": "RuO₄ [ruthenium tetroxide]", "r²SCAN+rVV10": -0.73, "rev-vdW-DF2": -0.52, "optB88-vdW": -0.78, "HSE06-D3(BJ)": -0.64}]}, {"quantity": "the energy of the fastest reaction's top on the full layer, from the reactants, in eV", "methods_and_checks": ["Plane-wave PAW DFT on slabs in the DFT code. Learned potentials proposed the structures, r²SCAN+rVV10 converged them, and any other method is a single point on those. Energies have no zero-point terms. Each member has the fastest of its searched reactions, by transition-state theory at 250 °C and 10 Pa, so the sort can change along the series. A product can fall back until its by-product leaves, or until a further step uses it up, which is assumed to take a second. An H atom that splits off an arriving molecule on a metal is assumed not to return. The layer is one packing in a small periodic cell, on an ideal slab, and a missing molecule repeats in every cell. A real layer has a range of gaps, and boundaries and dirt, and can spread aside to make room. A co-reactant can also change it, as by hydrolysing a silane's remaining ligands. So these numbers don't say whether a real film grows. No barrier in a layer has been checked against a measurement. Forty cases on layers were searched again, from another seed and with twice the effort. In r²SCAN+rVV10, 76 bound states moved by 0.06 eV on average (5% of the binding), and three were lower by 0.2 to 0.9 eV. 126 reactions' tops moved by 0.15 eV (13% of their mean distance from the gas's level): 12 were lower by 0.2 to 1.3 eV, and 14 higher by 0.2 to 1.0. So the fastest rate at 250 °C moved over a hundredfold on 17 of 75 faces. Both searches share their potentials and their rules for sites, and can miss the same path. These are calculated steps on ideal slabs, and no forecast of whether or where a film grows, even where the methods agree. A rule that we built on such steps called 22 of 50 published cases of selective deposition rightly (44%), where always saying “no selectivity” gets 25."], "members": [{"member": "Hf(NMe₂)₄ [tetrakis(dimethylamido)hafnium]", "note": "[C₆H₄N₃]* + Hf(NMe₂)₄ → NMe₂* + [C₆H₄N₃]Hf(NMe₂)₃, where the inhibitor's group is in square brackets. Its top is a constrained structure, and no saddle.", "r²SCAN+rVV10": 2.46, "rev-vdW-DF2": 2.73, "optB88-vdW": 2.24, "HSE06-D3(BJ)": 2.77, "ωB97M-V": 2.12}, {"member": "HfCl₄ [hafnium tetrachloride]", "note": "[C₆H₄N₃]* + HfCl₄ → Cl* + [C₆H₄N₃]HfCl₃, where the inhibitor's group is in square brackets. ", "r²SCAN+rVV10": 1.25, "rev-vdW-DF2": 1.38, "optB88-vdW": 1.14, "HSE06-D3(BJ)": 1.09, "ωB97M-V": 1.02}, {"member": "HfCp(NMe₂)₃ [(cyclopentadienyl)tris(dimethylamido)hafnium]", "note": "[C₆H₄N₃]* + HfCp(NMe₂)₃ → NMe₂* + [C₆H₄N₃]Hf(C₅H₅)(NMe₂)₂, where the inhibitor's group is in square brackets. Its top is a constrained structure, and no saddle.", "rev-vdW-DF2": 4.46, "optB88-vdW": 3.98, "HSE06-D3(BJ)": 4.6, "ωB97M-V": 4.07}, {"member": "Mo(CO)₆ [hexacarbonylmolybdenum]", "note": "[C₆H₄N₃]* + Mo(CO)₆ → [C₆H₄N₃]Mo(CO)₅* + CO, where the inhibitor's group is in square brackets. Somewhere on its path other bonds changed too, or an inhibitor was pushed up.", "r²SCAN+rVV10": 1.08, "rev-vdW-DF2": 1.31, "optB88-vdW": 0.91, "HSE06-D3(BJ)": 1.11, "ωB97M-V": 0.93}, {"member": "Ru(tmm)(CO)₃ [tricarbonyl(trimethylenemethane)ruthenium]", "note": "Ru(tmm)(CO)₃ → Ru(tmm)(CO)₂* + CO. Its top is a constrained structure, and no saddle.", "r²SCAN+rVV10": 3.0, "rev-vdW-DF2": 3.24, "optB88-vdW": 2.81, "HSE06-D3(BJ)": 3.16, "ωB97M-V": 2.63}, {"member": "RuO₄ [ruthenium tetroxide]", "note": "[C₆H₃N₃]H* + RuO₄ → [C₆H₃N₃]ORuO₂(OH)*, where the inhibitor's group is in square brackets.", "r²SCAN+rVV10": 0.29, "rev-vdW-DF2": 0.42, "optB88-vdW": 0.2, "HSE06-D3(BJ)": 0.22}]}, {"quantity": "the whole precursor's adsorption energy on the layer with one molecule missing, in eV", "methods_and_checks": ["Plane-wave PAW DFT on slabs in the DFT code. Learned potentials proposed the structures, r²SCAN+rVV10 converged them, and any other method is a single point on those. Energies have no zero-point terms. Each member has the fastest of its searched reactions, by transition-state theory at 250 °C and 10 Pa, so the sort can change along the series. A product can fall back until its by-product leaves, or until a further step uses it up, which is assumed to take a second. An H atom that splits off an arriving molecule on a metal is assumed not to return. The layer is one packing in a small periodic cell, on an ideal slab, and a missing molecule repeats in every cell. A real layer has a range of gaps, and boundaries and dirt, and can spread aside to make room. A co-reactant can also change it, as by hydrolysing a silane's remaining ligands. So these numbers don't say whether a real film grows. No barrier in a layer has been checked against a measurement. Forty cases on layers were searched again, from another seed and with twice the effort. In r²SCAN+rVV10, 76 bound states moved by 0.06 eV on average (5% of the binding), and three were lower by 0.2 to 0.9 eV. 126 reactions' tops moved by 0.15 eV (13% of their mean distance from the gas's level): 12 were lower by 0.2 to 1.3 eV, and 14 higher by 0.2 to 1.0. So the fastest rate at 250 °C moved over a hundredfold on 17 of 75 faces. Both searches share their potentials and their rules for sites, and can miss the same path. These are calculated steps on ideal slabs, and no forecast of whether or where a film grows, even where the methods agree. A rule that we built on such steps called 22 of 50 published cases of selective deposition rightly (44%), where always saying “no selectivity” gets 25."], "members": [{"member": "Hf(NMe₂)₄ [tetrakis(dimethylamido)hafnium]", "r²SCAN+rVV10": -1.05, "rev-vdW-DF2": -0.89, "optB88-vdW": -1.38, "HSE06-D3(BJ)": -1.1, "ωB97M-V": -1.25}, {"member": "HfCl₄ [hafnium tetrachloride]", "r²SCAN+rVV10": -1.3, "rev-vdW-DF2": -1.07, "optB88-vdW": -1.39, "HSE06-D3(BJ)": -1.55, "ωB97M-V": -1.58}, {"member": "HfCp(NMe₂)₃ [(cyclopentadienyl)tris(dimethylamido)hafnium]", "r²SCAN+rVV10": -0.99, "rev-vdW-DF2": -0.81, "optB88-vdW": -1.24, "HSE06-D3(BJ)": -1.01, "ωB97M-V": -1.21}, {"member": "Mo(CO)₆ [hexacarbonylmolybdenum]", "r²SCAN+rVV10": -0.69, "rev-vdW-DF2": -0.54, "optB88-vdW": -0.89, "HSE06-D3(BJ)": -0.75, "ωB97M-V": -0.78}, {"member": "Ru(tmm)(CO)₃ [tricarbonyl(trimethylenemethane)ruthenium]", "r²SCAN+rVV10": -0.74, "rev-vdW-DF2": -0.61, "optB88-vdW": -0.94, "HSE06-D3(BJ)": -0.75, "ωB97M-V": -0.82}, {"member": "RuO₄ [ruthenium tetroxide]", "r²SCAN+rVV10": -0.7, "rev-vdW-DF2": -0.57, "optB88-vdW": -0.81, "HSE06-D3(BJ)": -0.68}]}, {"quantity": "the energy of the fastest reaction's top on the layer with one molecule missing, from the reactants, in eV", "methods_and_checks": ["Plane-wave PAW DFT on slabs in the DFT code. Learned potentials proposed the structures, r²SCAN+rVV10 converged them, and any other method is a single point on those. Energies have no zero-point terms. Each member has the fastest of its searched reactions, by transition-state theory at 250 °C and 10 Pa, so the sort can change along the series. A product can fall back until its by-product leaves, or until a further step uses it up, which is assumed to take a second. An H atom that splits off an arriving molecule on a metal is assumed not to return. The layer is one packing in a small periodic cell, on an ideal slab, and a missing molecule repeats in every cell. A real layer has a range of gaps, and boundaries and dirt, and can spread aside to make room. A co-reactant can also change it, as by hydrolysing a silane's remaining ligands. So these numbers don't say whether a real film grows. No barrier in a layer has been checked against a measurement. Forty cases on layers were searched again, from another seed and with twice the effort. In r²SCAN+rVV10, 76 bound states moved by 0.06 eV on average (5% of the binding), and three were lower by 0.2 to 0.9 eV. 126 reactions' tops moved by 0.15 eV (13% of their mean distance from the gas's level): 12 were lower by 0.2 to 1.3 eV, and 14 higher by 0.2 to 1.0. So the fastest rate at 250 °C moved over a hundredfold on 17 of 75 faces. Both searches share their potentials and their rules for sites, and can miss the same path. These are calculated steps on ideal slabs, and no forecast of whether or where a film grows, even where the methods agree. A rule that we built on such steps called 22 of 50 published cases of selective deposition rightly (44%), where always saying “no selectivity” gets 25."], "members": [{"member": "Hf(NMe₂)₄ [tetrakis(dimethylamido)hafnium]", "note": "N–H* + Hf(NMe₂)₄ → N–Hf(NMe₂)₃* + HNMe₂.", "r²SCAN+rVV10": 0.46, "rev-vdW-DF2": 0.86, "optB88-vdW": 0.32, "HSE06-D3(BJ)": 0.55, "ωB97M-V": 0.21}, {"member": "HfCl₄ [hafnium tetrachloride]", "note": "[C₆H₄N₃]* + HfCl₄ → Cl* + [C₆H₄N₃]HfCl₃, where the inhibitor's group is in square brackets.", "r²SCAN+rVV10": -0.55, "rev-vdW-DF2": -0.36, "optB88-vdW": -0.64, "HSE06-D3(BJ)": -0.81, "ωB97M-V": -0.85}, {"member": "HfCp(NMe₂)₃ [(cyclopentadienyl)tris(dimethylamido)hafnium]", "note": "N–H* + HfCp(NMe₂)₃ → N–Hf(C₅H₅)(NMe₂)₂* + HNMe₂.", "r²SCAN+rVV10": 0.64, "rev-vdW-DF2": 0.89, "optB88-vdW": 0.32, "HSE06-D3(BJ)": 0.59, "ωB97M-V": 0.32}, {"member": "Mo(CO)₆ [hexacarbonylmolybdenum]", "note": "[C₆H₄N₃]* + Mo(CO)₆ → [C₆H₄N₃]Mo(CO)₅* + CO, where the inhibitor's group is in square brackets.", "r²SCAN+rVV10": 0.73, "rev-vdW-DF2": 0.86, "optB88-vdW": 0.43, "HSE06-D3(BJ)": 0.62, "ωB97M-V": 0.49}, {"member": "Ru(tmm)(CO)₃ [tricarbonyl(trimethylenemethane)ruthenium]", "note": "Ru(tmm)(CO)₃ → Ru(tmm)(CO)₂* + CO.", "r²SCAN+rVV10": 1.18, "rev-vdW-DF2": 1.33, "optB88-vdW": 0.8, "HSE06-D3(BJ)": 1.23, "ωB97M-V": 0.83}, {"member": "RuO₄ [ruthenium tetroxide]", "note": "[C₆H₃N₃]H* + RuO₄ → [C₆H₃N₃]ORuO₂(OH)*, where the inhibitor's group is in square brackets.", "r²SCAN+rVV10": 0.38, "rev-vdW-DF2": 0.42, "optB88-vdW": 0.33, "HSE06-D3(BJ)": 0.33}]}]}